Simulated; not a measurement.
{"series": "Ordered monolayers: R–PO(OH)₂ → RPO₃H* + ½ H₂; bare Mo(110); 4.77 molecules per nm²", "what_changes": "the tail", "about": "These values are gathered from the members' own records, and the series may have further members that aren't given here. A pair of members is compared in the methods that have both. The methods disagree on it if two put it in opposite orders, each by more than any stated margin, and it's otherwise too close to tell if one is within that margin. Signs are counted likewise. A percentage is null where the mean size is within the margin. Agreement between methods doesn't show that they're right.", "quantities": [{"quantity": "the energy of the equation, per molecule, in eV", "methods_and_checks": ["Plane-wave PAW DFT in VASP 6.6.1, at 0 K with no vibrations. rev-vdW-DF2 relaxed the structures, and r²SCAN+rVV10, optB88-vdW and BEEF-vdW are single points on those. These calculations missed our marks against measured monolayers, as their changes of work function are off by 69 to 87%, mostly too negative, and their energies are unchecked. A second, harder search of 55 random layers found a packing over 0.1 eV lower for 3 of them, by up to 0.3 eV (16%). It moved their changes of work function, which depend strongly on the packing, by about 0.14 eV (12%) on average, and by up to 1.6 eV."], "members": [{"member": "R = ethyl", "rev-vdW-DF2": -2.94, "r²SCAN+rVV10": -3.18, "optB88-vdW": -3.11, "BEEF-vdW": -2.35}, {"member": "R = butyl", "rev-vdW-DF2": -3.1, "r²SCAN+rVV10": -3.34, "optB88-vdW": -3.33, "BEEF-vdW": -2.49}, {"member": "R = phenyl", "rev-vdW-DF2": -3.23, "r²SCAN+rVV10": -3.46, "optB88-vdW": -3.47, "BEEF-vdW": -2.55}, {"member": "R = benzyl", "rev-vdW-DF2": -2.99, "r²SCAN+rVV10": -3.23, "optB88-vdW": -3.26, "BEEF-vdW": -2.21}, {"member": "R = octyl", "rev-vdW-DF2": -3.43, "r²SCAN+rVV10": -3.69, "optB88-vdW": -3.8, "BEEF-vdW": -2.76}, {"member": "R = 11-aminoundecyl", "rev-vdW-DF2": -3.8, "r²SCAN+rVV10": -4.06, "optB88-vdW": -4.3, "BEEF-vdW": -3.09}, {"member": "R = 11-hydroxyundecyl", "rev-vdW-DF2": -3.78, "r²SCAN+rVV10": -4.05, "optB88-vdW": -4.28, "BEEF-vdW": -3.09}, {"member": "R = undec-10-enyl", "rev-vdW-DF2": -3.7, "r²SCAN+rVV10": -3.96, "optB88-vdW": -4.16, "BEEF-vdW": -2.99}, {"member": "R = undecyl", "rev-vdW-DF2": -3.68, "r²SCAN+rVV10": -3.94, "optB88-vdW": -4.16, "BEEF-vdW": -2.99}, {"member": "R = 12,12,12-trifluorododecyl", "rev-vdW-DF2": -3.8, "r²SCAN+rVV10": -4.1, "optB88-vdW": -4.35, "BEEF-vdW": -3.06}, {"member": "R = biphenyl-4-yl", "rev-vdW-DF2": -3.61, "r²SCAN+rVV10": -3.85, "optB88-vdW": -3.98, "BEEF-vdW": -2.79}, {"member": "R = dodecyl", "rev-vdW-DF2": -3.8, "r²SCAN+rVV10": -4.05, "optB88-vdW": -4.31, "BEEF-vdW": -3.08}, {"member": "R = octadecyl", "rev-vdW-DF2": -4.34, "r²SCAN+rVV10": -4.58, "optB88-vdW": -5.06, "BEEF-vdW": -3.53}], "agreement": {"margin": 0.1, "all methods": {"on_each_member's_sign": {"agree": 13, "disagree": 0}, "on_each_pair's_order": {"agree": 57, "disagree": 1, "too_close_to_tell": 20}}, "r²SCAN+rVV10 against rev-vdW-DF2": {"on_each_member's_sign": {"agree": 13, "disagree": 0}, "on_each_pair's_order": {"agree": 63, "disagree": 0, "too_close_to_tell": 15}, "mean_difference": -0.253, "mean_absolute_difference_as_percent_of_the_mean_size": 7.1, "mean_absolute_difference_in_changes_between_members_as_percent_of_their_mean_size": 4.3}, "optB88-vdW against rev-vdW-DF2": {"on_each_member's_sign": {"agree": 13, "disagree": 0}, "on_each_pair's_order": {"agree": 62, "disagree": 0, "too_close_to_tell": 16}, "mean_difference": -0.413, "mean_absolute_difference_as_percent_of_the_mean_size": 11.6, "mean_absolute_difference_in_changes_between_members_as_percent_of_their_mean_size": 39.7}, "BEEF-vdW against rev-vdW-DF2": {"on_each_member's_sign": {"agree": 13, "disagree": 0}, "on_each_pair's_order": {"agree": 58, "disagree": 0, "too_close_to_tell": 20}, "mean_difference": 0.709, "mean_absolute_difference_as_percent_of_the_mean_size": 20.0, "mean_absolute_difference_in_changes_between_members_as_percent_of_their_mean_size": 17.4}}}, {"quantity": "the change of work function, in eV"}]}